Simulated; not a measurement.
{"material": "R3m GeTe(11-20) on P-3m1 CaMg₂As₂(10-11)", "family": "junctions of semiconductors and insulators", "design": {"substrate": "CaMg2As2", "film": "GeTe", "fit": 1}, "method": "One abrupt interface between two stoichiometric slabs in vacuum, at 0 K, with the film strained to the substrate. Indices are on the axes of each space group's standard setting. Each crystal was relaxed beforehand in r²SCAN+rVV10 in VASP. The learned potential PET-MAD ranked its faces and endings, and with D3 chose the arrangement, and but for magnetic metals and some other magnets set the film's thinning and inner displacements and each slab's far face, which DFT holds as they are. r²SCAN+rVV10 in our DFT code (PAW, 480 eV, dipole correction) relaxed up to 6 Å on each side of the interface, and the same atoms of each slab alone, for up to three pairs of endings. The values are those of the pair with the highest work of separation less the cost of its two cuts, which is the potential's less what the bare slabs gain in DFT. Band edges are those of the unstrained bulk crystals in HSE06, plus any spin–orbit shift, lined up by the atoms' potentials in each slab's middle, and followed to the interface along any field there. The spin–orbit shifts of GeTe are HSE06's own, on that build. They're how far the whole zone's edges move, against the mean potential, when the coupling is turned on. The spin–orbit shifts of CaMg₂As₂ are from r²SCAN in VASP.", "check_against_measurements": {"summary": "The valence offsets were compared with published measurements on 103 pairs, whatever face was measured, and the conduction offsets on 40, many of them derived from measured gaps. They were 0.91 and 0.93 eV off (root mean square). Half of the valence offsets were within 0.38 eV, but 19 missed by over 1 eV, and the worst by 3.9 eV. Sorted afterwards, those with a face that is said to be made neutral by a partly filled plane, or with a warning of a field, did no better than predicting no change, and those with a gap of over 6 eV were about 1.2 eV off. The work and the dipole are unchecked. About a fifth of the library was added after this comparison: most of its magnets, ordered alloys and semimetals, every crystal of over 24 atoms, and those with Pr, Nd or a noble gas.", "properties": {"valence offset": {"bar": "missed, with a mean error in a change of 0.92 eV, against a bar of 0.35 and 1.76 for predicting no change", "least_change_taken_as_resolved": "0.95 eV"}, "conduction offset": {"bar": "missed, with a mean error in a change of 0.70 eV, against a bar of 0.35 and 1.42 for predicting no change", "least_change_taken_as_resolved": "0.95 eV"}}}, "known_limit": "Our DFT code often warns that a k-mesh, which is shifted off Γ, lacks the crystal's symmetry. For 107 bulk crystals with that warning, the HSE06 gaps were within 0.1 eV of VASP's. Its effect on the slabs is untested.", "warnings": ["Nothing tests how far the two crystals would react in time, or whether this interface could be grown. Other faces, endings or oxygen contents can give very different values."], "caution": "Some of these results are doubtful; see the notes after them.", "substrate": {"formula": "CaMg2As2", "space_group": "P-3m1", "lattice_lengths_A": [4.335, 4.335, 7.099], "face": "(10-11)", "cells_in_the_ending": 1, "outer_planes_before_relaxing": "Mg, CaAs at 0.9 Å, As at 1.3 Å, Mg at 2.0 Å", "on_the_relaxed_bare_face": "each element's outermost atom lies at a depth of 0.0 Å for Mg, 0.4 Å for As and 0.8 Å for Ca", "hse06_gap_eV": 1.84, "r2scan_rvv10_gap_without_spin_orbit_coupling_eV": 1.64, "spin_orbit_coupling_included": true, "bare_ionisation_energy_eV": 4.03, "bare_electron_affinity_eV": 2.19}, "film": {"formula": "GeTe", "space_group": "R3m", "lattice_lengths_A": [4.177, 4.177, 10.751], "face": "(11-20)", "cells_in_the_ending": 1, "outer_planes_before_relaxing": "GeTe, GeTe at 2.1 Å", "on_the_relaxed_bare_face": "each element's outermost atom lies at a depth of 0.0 Å for Te and 0.2 Å for Ge", "note": "The lattice lengths are the unstrained crystal's, and the bare levels the strained film's.", "hse06_gap_eV": 0.6, "r2scan_rvv10_gap_without_spin_orbit_coupling_eV": 0.55, "spin_orbit_coupling_included": true, "bare_ionisation_energy_eV": 4.74, "bare_electron_affinity_eV": 4.14}, "fit": "4 cells of GeTe(11-20) on 3 of CaMg₂As₂(10-11), with [1-10-1] along [2-1-1-3], in 104.5 Å² and 178 atoms; the film is strained by +4.7% and −3.8% in the plane and +0.7% along its normal", "values": {"valence_offset_eV": -0.02, "conduction_offset_eV": -1.26, "work_of_separation_J_per_m2": 0.46, "shortest_distance_across_A": 2.66, "interface_dipole_eV": 0.69, "alignment": "between types I and II, as the two valence edges are nearly level"}, "standard_errors": {}, "definitions": {"valence_offset_eV": "The film's valence edge less the substrate's.", "conduction_offset_eV": "The film's conduction edge less the substrate's.", "work_of_separation_J_per_m2": "The energy to part the interface into two relaxed slabs, with the film still strained.", "shortest_distance_across_A": "The shortest distance between an atom of the substrate and one of the film.", "interface_dipole_eV": "How far joining raises the film's levels against the substrate's, from where a common vacuum level puts them."}, "search": ["the learned potential PET-MAD, with D3's dispersion, relaxed 32 placings, and has a work of separation of 0.52 J/m² for this one", "CaMg₂As₂ ends, before relaxing and in one cell of its face, in Mg, CaAs at 0.9 Å, As at 1.3 Å, Mg at 2.0 Å", "GeTe ends, before relaxing and in one cell of its face, in GeTe, GeTe at 2.1 Å"], "other_endings": [], "bonding": "shortest distance across 2.66 Å (Ge–As, the film's atom first); contacts within 1.17 times their covalent radii and 0.7 Å of both atoms' shortest: Ge–As 1.0 per nm² at 2.66 Å, Ge–Mg 1.0 per nm² at 2.76 Å, Te–Mg 1.9 per nm² at 2.91–3.03 Å, Ge–Ca 1.0 per nm² at 3.29 Å, Te–Ca 1.0 per nm² at 3.34 Å", "structure": {"cell_A": [[2.168, 8.031, 0.0], [-13.006, 0.0, 0.0], [0.0, 0.0, 56.0]], "symbols": "Mg As Ca As Mg Mg As Ca As Mg Mg As Ca As Mg Mg As Ca As Mg Mg As Ca As Mg Mg As Ca As Mg Mg As Ca As Mg Mg As Ca As Mg Mg As Ca As Mg Mg As Ca As Mg Mg As Ca As Mg Mg As Ca As Mg Mg As Ca As Mg Mg As Ca As Mg Mg As Ca As Mg Mg As Ca As Mg Mg As Ca As Mg Mg As Ca As Mg Ge Te Ge Te Ge Te Ge Te Ge Te Ge Te Ge Te Ge Te Ge Te Ge Te Ge Te Ge Te Ge Te Ge Te Ge Te Ge Te Ge Te Ge Te Ge Te Ge Te Ge Te Ge Te Ge Te Ge Te Ge Te Ge Te Ge Te Ge Te Ge Te Ge Te Ge Te Ge Te Ge Te Ge Te Ge Te Ge Te Ge Te Ge Te Ge Te Ge Te Ge Te Ge Te Ge Te Ge Te", "substrate_atoms": 90, "positions_from_the_learned_potential_A": [[-6.5, 3.81, 7.08], [-8.67, 5.14, 7.51], [-6.5, 7.33, 7.88], [-6.5, 1.39, 8.06], [-8.67, 2.65, 8.87], [-8.67, 5.54, 10.13], [-6.5, 6.88, 10.86], [-6.5, 1.02, 11.14], [-8.67, 3.16, 11.45], [-6.5, 4.48, 12.14], [-6.5, 7.33, 13.46], [-6.5, 0.61, 14.19], [-8.67, 2.76, 14.46], [-6.5, 4.92, 14.73], [-8.67, 6.23, 15.46], [-6.5, 1.05, 16.78], [-8.67, 2.36, 17.5], [-6.5, 4.52, 17.78], [-8.67, 6.68, 18.05], [-6.5, 7.99, 18.78], [-8.67, 2.81, 20.1], [-6.51, 4.14, 20.73], [-8.68, 6.3, 21.1], [-8.68, 0.39, 21.36], [-6.52, 1.72, 22.0], [-6.53, 4.64, 23.3], [-8.65, 5.98, 24.18], [-6.39, 7.97, 24.43], [-6.53, 2.16, 24.53], [-8.53, 3.61, 25.34], [-2.17, 3.81, 7.08], [-4.34, 5.14, 7.51], [-2.17, 7.33, 7.88], [-2.17, 1.39, 8.06], [-4.34, 2.65, 8.87], [-4.34, 5.54, 10.13], [-2.17, 6.88, 10.86], [-2.17, 1.02, 11.14], [-4.34, 3.16, 11.45], [-2.17, 4.48, 12.14], [-2.17, 7.33, 13.46], [-2.17, 0.61, 14.19], [-4.34, 2.76, 14.46], [-2.17, 4.92, 14.73], [-4.34, 6.23, 15.46], [-2.17, 1.05, 16.78], [-4.34, 2.36, 17.5], [-2.17, 4.52, 17.78], [-4.34, 6.68, 18.05], [-2.17, 7.99, 18.78], [-4.34, 2.81, 20.1], [-2.16, 4.13, 20.77], [-4.33, 6.26, 21.08], [-4.33, 0.41, 21.36], [-2.17, 1.75, 22.11], [-2.15, 4.62, 23.36], [-4.33, 5.89, 24.07], [-2.21, 8.01, 24.37], [-2.19, 2.27, 24.72], [-4.43, 3.55, 25.2], [-10.84, 3.81, 7.08], [-0.0, 5.14, 7.51], [-10.84, 7.33, 7.88], [-10.84, 1.39, 8.06], [-0.0, 2.65, 8.87], [-0.0, 5.54, 10.13], [-10.84, 6.88, 10.86], [-10.84, 1.02, 11.14], [-0.0, 3.16, 11.45], [-10.84, 4.48, 12.14], [-10.84, 7.33, 13.46], [-10.84, 0.61, 14.19], [0.0, 2.76, 14.46], [-10.84, 4.92, 14.73], [0.0, 6.23, 15.46], [-10.84, 1.05, 16.78], [0.0, 2.36, 17.5], [-10.84, 4.52, 17.78], [-0.0, 6.68, 18.05], [-10.84, 7.99, 18.78], [-0.0, 2.81, 20.1], [-10.83, 4.11, 20.86], [-0.0, 6.28, 21.1], [0.0, 0.42, 21.42], [-10.82, 1.71, 22.16], [-10.81, 4.72, 23.43], [-0.02, 5.94, 24.12], [-0.09, 0.0, 24.51], [-10.77, 2.23, 24.84], [0.02, 3.63, 25.48], [-9.08, 4.34, 48.73], [-5.73, 3.2, 48.92], [-6.51, 1.32, 47.03], [-9.28, 2.19, 46.89], [-9.1, 4.5, 44.5], [-5.76, 3.24, 44.55], [-6.57, 1.5, 42.5], [-9.28, 2.24, 42.5], [-9.01, 4.51, 40.4], [-5.76, 3.25, 40.4], [-6.57, 1.5, 38.3], [-9.28, 2.24, 38.3], [-9.01, 4.51, 36.19], [-5.76, 3.25, 36.19], [-6.57, 1.5, 34.09], [-9.28, 2.24, 34.09], [-8.97, 4.5, 31.91], [-5.76, 3.29, 32.06], [-6.61, 1.33, 29.61], [-9.35, 2.15, 29.51], [-9.15, 4.36, 27.91], [-5.62, 3.34, 27.86], [-2.04, 6.35, 48.73], [1.32, 5.2, 48.92], [0.54, 3.33, 47.03], [-2.24, 4.2, 46.89], [-2.05, 6.51, 44.5], [1.29, 5.25, 44.55], [0.47, 3.51, 42.5], [-2.23, 4.25, 42.5], [-1.96, 6.52, 40.4], [1.29, 5.25, 40.4], [0.47, 3.51, 38.3], [-2.23, 4.25, 38.3], [-1.96, 6.52, 36.19], [1.29, 5.25, 36.19], [0.47, 3.51, 34.09], [-2.23, 4.25, 34.09], [-2.04, 6.53, 32.07], [1.32, 5.18, 31.95], [0.53, 3.46, 29.79], [-2.2, 4.29, 29.73], [-2.02, 6.42, 27.84], [1.27, 5.15, 27.74], [-10.16, 0.33, 48.73], [-4.64, 7.21, 48.92], [-5.42, 5.34, 47.03], [-8.2, 6.21, 46.89], [-10.18, 0.48, 44.5], [-4.67, 7.26, 44.55], [-5.49, 5.51, 42.5], [-8.19, 6.26, 42.5], [-10.09, 0.49, 40.4], [-4.67, 7.26, 40.4], [-5.49, 5.51, 38.3], [-8.19, 6.26, 38.3], [-10.09, 0.49, 36.19], [-4.67, 7.26, 36.19], [-5.49, 5.51, 34.09], [-8.19, 6.26, 34.09], [-10.13, 0.45, 32.11], [-4.67, 7.33, 32.06], [-5.46, 5.48, 29.71], [-8.23, 6.2, 29.67], [-10.37, 0.74, 27.07], [-4.64, 7.29, 27.72], [-3.12, 2.33, 48.73], [0.23, 1.19, 48.92], [1.62, 7.34, 47.03], [-3.32, 0.19, 46.89], [-3.14, 2.49, 44.5], [0.2, 1.23, 44.55], [1.56, 7.52, 42.5], [-3.32, 0.24, 42.5], [-3.05, 2.5, 40.4], [0.21, 1.24, 40.4], [1.56, 7.52, 38.3], [-3.32, 0.24, 38.3], [-3.05, 2.5, 36.19], [0.21, 1.24, 36.19], [1.56, 7.52, 34.09], [-3.32, 0.24, 34.09], [-3.14, 2.51, 32.09], [0.22, 1.16, 31.98], [1.67, 7.4, 29.76], [-3.3, 0.15, 29.79], [-3.02, 2.33, 27.9], [0.07, 1.09, 27.65]], "relaxed_positions_A": [[-6.5, 3.81, 7.08], [-8.67, 5.14, 7.51], [-6.5, 7.33, 7.88], [-6.5, 1.39, 8.06], [-8.67, 2.65, 8.87], [-8.67, 5.54, 10.13], [-6.5, 6.88, 10.86], [-6.5, 1.02, 11.14], [-8.67, 3.16, 11.45], [-6.5, 4.48, 12.14], [-6.5, 7.33, 13.46], [-6.5, 0.61, 14.19], [-8.67, 2.76, 14.46], [-6.5, 4.92, 14.73], [-8.67, 6.23, 15.46], [-6.5, 1.05, 16.78], [-8.67, 2.36, 17.5], [-6.5, 4.52, 17.78], [-8.67, 6.68, 18.05], [-6.5, 7.99, 18.78], [-8.67, 2.81, 20.1], [-6.52, 4.14, 20.75], [-8.68, 6.29, 21.11], [-8.69, 0.39, 21.36], [-6.52, 1.72, 22.02], [-6.53, 4.63, 23.32], [-8.66, 5.98, 24.23], [-6.39, 7.98, 24.38], [-6.55, 2.14, 24.56], [-8.54, 3.59, 25.35], [-2.17, 3.81, 7.08], [-4.34, 5.14, 7.51], [-2.17, 7.33, 7.88], [-2.17, 1.39, 8.06], [-4.34, 2.65, 8.87], [-4.34, 5.54, 10.13], [-2.17, 6.88, 10.86], [-2.17, 1.02, 11.14], [-4.34, 3.16, 11.45], [-2.17, 4.48, 12.14], [-2.17, 7.33, 13.46], [-2.17, 0.61, 14.19], [-4.34, 2.76, 14.46], [-2.17, 4.92, 14.73], [-4.34, 6.23, 15.46], [-2.17, 1.05, 16.78], [-4.34, 2.36, 17.5], [-2.17, 4.52, 17.78], [-4.34, 6.68, 18.05], [-2.17, 7.99, 18.78], [-4.34, 2.81, 20.1], [-2.16, 4.12, 20.8], [-4.33, 6.26, 21.09], [-4.32, 0.41, 21.37], [-2.18, 1.76, 22.12], [-2.17, 4.62, 23.4], [-4.34, 5.89, 24.09], [-2.23, 8.01, 24.35], [-2.21, 2.25, 24.78], [-4.45, 3.54, 25.21], [-10.84, 3.81, 7.08], [-0.0, 5.14, 7.51], [-10.84, 7.33, 7.88], [-10.84, 1.39, 8.06], [-0.0, 2.65, 8.87], [-0.0, 5.54, 10.13], [-10.84, 6.88, 10.86], [-10.84, 1.02, 11.14], [-0.0, 3.16, 11.45], [-10.84, 4.48, 12.14], [-10.84, 7.33, 13.46], [-10.84, 0.61, 14.19], [0.0, 2.76, 14.46], [-10.84, 4.92, 14.73], [0.0, 6.23, 15.46], [-10.84, 1.05, 16.78], [0.0, 2.36, 17.5], [-10.84, 4.52, 17.78], [0.0, 6.68, 18.05], [-10.84, 7.99, 18.78], [0.0, 2.81, 20.1], [-10.84, 4.11, 20.89], [-0.01, 6.28, 21.12], [-0.0, 0.43, 21.43], [-10.82, 1.71, 22.15], [-10.83, 4.72, 23.46], [-0.04, 5.93, 24.17], [-0.1, -0.0, 24.49], [-10.78, 2.22, 24.84], [0.01, 3.62, 25.5], [-9.05, 4.34, 48.68], [-5.7, 3.19, 48.87], [-6.48, 1.32, 46.98], [-9.26, 2.19, 46.84], [-9.07, 4.5, 44.45], [-5.73, 3.24, 44.5], [-6.54, 1.5, 42.45], [-9.25, 2.24, 42.45], [-8.98, 4.51, 40.35], [-5.73, 3.24, 40.35], [-6.54, 1.5, 38.24], [-9.25, 2.24, 38.24], [-8.98, 4.51, 36.14], [-5.73, 3.24, 36.14], [-6.54, 1.5, 34.04], [-9.25, 2.24, 34.04], [-8.97, 4.5, 31.88], [-5.71, 3.27, 31.99], [-6.62, 1.31, 29.64], [-9.36, 2.1, 29.49], [-9.12, 4.36, 27.94], [-5.55, 3.27, 27.89], [-2.01, 6.35, 48.68], [1.34, 5.2, 48.87], [0.57, 3.33, 46.98], [-2.21, 4.2, 46.84], [-2.03, 6.5, 44.45], [1.31, 5.25, 44.5], [0.5, 3.5, 42.45], [-2.21, 4.25, 42.45], [-1.94, 6.52, 40.35], [1.32, 5.25, 40.35], [0.5, 3.5, 38.24], [-2.21, 4.25, 38.24], [-1.94, 6.52, 36.14], [1.32, 5.25, 36.14], [0.5, 3.5, 34.04], [-2.21, 4.25, 34.04], [-2.01, 6.51, 32.01], [1.35, 5.19, 31.93], [0.55, 3.44, 29.79], [-2.17, 4.28, 29.73], [-2.04, 6.42, 27.84], [1.32, 5.14, 27.76], [-10.14, 0.32, 48.68], [-4.62, 7.21, 48.87], [-5.4, 5.33, 46.98], [-8.17, 6.21, 46.84], [-10.16, 0.48, 44.45], [-4.65, 7.25, 44.5], [-5.46, 5.51, 42.45], [-8.17, 6.26, 42.45], [-10.07, 0.49, 40.35], [-4.65, 7.26, 40.35], [-5.46, 5.51, 38.24], [-8.17, 6.26, 38.24], [-10.07, 0.49, 36.14], [-4.65, 7.26, 36.14], [-5.46, 5.51, 34.04], [-8.17, 6.26, 34.04], [-10.13, 0.46, 32.04], [-4.61, 7.31, 32.0], [-5.43, 5.43, 29.74], [-8.18, 6.19, 29.67], [-10.39, 0.72, 27.0], [-4.62, 7.27, 27.75], [-3.09, 2.33, 48.68], [0.26, 1.19, 48.87], [1.65, 7.34, 46.98], [-3.29, 0.18, 46.84], [-3.11, 2.49, 44.45], [0.23, 1.23, 44.5], [1.58, 7.52, 42.45], [-3.29, 0.23, 42.45], [-3.02, 2.5, 40.35], [0.23, 1.24, 40.35], [1.58, 7.52, 38.24], [-3.29, 0.23, 38.24], [-3.02, 2.5, 36.14], [0.23, 1.24, 36.14], [1.58, 7.52, 34.04], [-3.29, 0.23, 34.04], [-3.12, 2.51, 32.03], [0.26, 1.17, 31.96], [1.67, 7.39, 29.75], [-3.26, 0.14, 29.77], [-2.97, 2.33, 27.85], [0.08, 1.08, 27.65]], "largest_force_eV_per_A": 0.028}, "notes_on_the_results": {"warnings": ["The comparison with measurements had no search of the whole zone, and took every spin–orbit shift from r²SCAN, so it doesn't test how the edges of GeTe are found here."]}, "run_times": ["structure search with the learned potential PET-MAD and D3 (178 atoms): 398 s on 16 vCPUs (AMD EPYC).", "r²SCAN+rVV10 potentials and edges of a bulk crystal in our DFT code, 2 runs (2 to 5 atoms): 8 to 11 s each on 16 vCPUs (AMD EPYC).", "HSE06 band edges of a bulk crystal in our DFT code, 2 runs (2 to 5 atoms): 8 to 11 s each on 16 vCPUs (AMD EPYC).", "r²SCAN+rVV10 relaxation of a slab in our DFT code, 3 runs (88 to 178 atoms): 168 to 1,140 s each on 16 vCPUs (Intel Xeon).", "r²SCAN+rVV10 single point of a slab in our DFT code, 3 runs (88 to 178 atoms): 91 to 690 s each on 16 vCPUs (Intel Xeon).", "HSE06 band edges of CaMg₂As₂, at listed points and over the zone, in our DFT code (5 atoms): 11 s on 16 vCPUs (AMD EPYC).", "HSE06 band edges of GeTe, at listed points and over the zone, in our DFT code (2 atoms): 11 s on 16 vCPUs (AMD EPYC).", "HSE06 band edges of GeTe over the zone, without and with spin–orbit coupling, each started from r²SCAN, in our DFT code (2 atoms): 110 s on 16 vCPUs (Intel Xeon)."]}